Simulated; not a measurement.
{"series": "Adsorption of HCl on rutile TiO₂(110), beyond DFT", "what_changes": "how the surface is ended", "about": "These values are gathered from the members' own records, and the series may have further members that aren't given here. A pair of members is compared in the methods that have both. The methods disagree on it if two put it in opposite orders, each by more than any stated margin, and it's otherwise too close to tell if one is within that margin. Signs are counted likewise. A percentage is null where the mean size is within the margin. Agreement between methods doesn't show that they're right.", "quantities": [{"quantity": "adsorption energy, in eV", "methods_and_checks": ["Plane-wave PAW DFT, with one adsorbate in a periodic slab's cell. A learned potential proposed the poses, r²SCAN+rVV10 relaxed the best, and the other functionals took its lowest structure, which they relaxed again on metals and left as it was elsewhere, so another form may be lower in them. Each value is for the lowest structure found in which the adsorbate stays whole, counted from the clean slab and the free adsorbate, and is negative for binding. A member that reacted in every start, or in effect in its lowest structure, is missing. Reactions weren't searched for and no barrier was calculated, so a member with no remark on a lower product may be only metastable too. Members can also differ in their cell, as each one's coverage shows, and unlike surfaces in their slab's thickness and in how fully they're ended. The methods beyond DFT are single points on r²SCAN+rVV10's structures. The RPA takes the whole slab and PBEsol's orbitals, and rSE adds renormalised single excitations. A CCSD(T)-corrected value is RPA+rSE's on the slab, or failing that r²SCAN+rVV10's, plus CCSD(T)'s difference from it on a capped cluster."], "members": [{"member": "chlorinated rutile TiO₂(110), with 2.6 terminal Cl and 2.6 bridging Cl per nm²", "note": "0.9 per nm²; Cl bonded to the surface's Ti at 2.61 Å, hydrogen-bonded; in r²SCAN+rVV10 its class is unchecked against measurements; in RPA+rSE its class is unchecked against measurements", "RPA+rSE": -0.69, "RPA": -0.39, "r²SCAN+rVV10": -0.68, "rev-vdW-DF2": -0.56, "RPBE-D3": -0.42, "HSE06-D3": -0.69, "ωB97M-V": -0.56}, {"member": "fluorinated rutile TiO₂(110), with 5.2 terminal F and 5.2 bridging F per nm²", "note": "0.9 per nm²; hydrogen-bonded; counted from a metastable form of the clean slab; in r²SCAN+rVV10 its class is unchecked against measurements; in RPA+rSE its class is unchecked against measurements", "RPA+rSE": -0.22, "RPA": -0.15, "r²SCAN+rVV10": -0.22, "rev-vdW-DF2": -0.17, "RPBE-D3": -0.2, "HSE06-D3": -0.25, "ωB97M-V": -0.21}], "agreement": {"margin": 0.05, "all methods": {"on_each_member's_sign": {"agree": 2, "disagree": 0}, "on_each_pair's_order": {"agree": 1, "disagree": 0}}, "RPA against RPA+rSE": {"on_each_member's_sign": {"agree": 2, "disagree": 0}, "on_each_pair's_order": {"agree": 1, "disagree": 0}, "mean_difference": 0.185, "mean_absolute_difference_as_percent_of_the_mean_size": 40.7, "mean_absolute_difference_in_changes_between_members_as_percent_of_their_mean_size": 48.9}, "r²SCAN+rVV10 against RPA+rSE": {"on_each_member's_sign": {"agree": 2, "disagree": 0}, "on_each_pair's_order": {"agree": 1, "disagree": 0}, "mean_difference": 0.005, "mean_absolute_difference_as_percent_of_the_mean_size": 1.1, "mean_absolute_difference_in_changes_between_members_as_percent_of_their_mean_size": 2.1}, "rev-vdW-DF2 against RPA+rSE": {"on_each_member's_sign": {"agree": 2, "disagree": 0}, "on_each_pair's_order": {"agree": 1, "disagree": 0}, "mean_difference": 0.09, "mean_absolute_difference_as_percent_of_the_mean_size": 19.8, "mean_absolute_difference_in_changes_between_members_as_percent_of_their_mean_size": 17.0}, "RPBE-D3 against RPA+rSE": {"on_each_member's_sign": {"agree": 2, "disagree": 0}, "on_each_pair's_order": {"agree": 1, "disagree": 0}, "mean_difference": 0.145, "mean_absolute_difference_as_percent_of_the_mean_size": 31.9, "mean_absolute_difference_in_changes_between_members_as_percent_of_their_mean_size": 53.2}, "HSE06-D3 against RPA+rSE": {"on_each_member's_sign": {"agree": 2, "disagree": 0}, "on_each_pair's_order": {"agree": 1, "disagree": 0}, "mean_difference": -0.015, "mean_absolute_difference_as_percent_of_the_mean_size": 3.3, "mean_absolute_difference_in_changes_between_members_as_percent_of_their_mean_size": 6.4}, "ωB97M-V against RPA+rSE": {"on_each_member's_sign": {"agree": 2, "disagree": 0}, "on_each_pair's_order": {"agree": 1, "disagree": 0}, "mean_difference": 0.07, "mean_absolute_difference_as_percent_of_the_mean_size": 15.4, "mean_absolute_difference_in_changes_between_members_as_percent_of_their_mean_size": 25.5}}}]}